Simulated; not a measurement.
{"material": "I4/mmm TiGa₃(101) on I4/mmm Sr₄P₂O(001)", "family": "metals on semiconductors and insulators", "design": {"substrate": "Sr4P2O", "film": "TiGa3", "fit": 1}, "method": "One abrupt interface between two stoichiometric slabs in vacuum, at 0 K, with the film strained to the substrate. Indices are on the axes of each space group's standard setting. Each crystal was relaxed beforehand in r²SCAN+rVV10 in VASP. The learned potential PET-MAD ranked its faces and endings, and with D3 chose the arrangement, and but for magnetic metals and some other magnets set the film's thinning and inner displacements and each slab's far face, which DFT holds as they are. r²SCAN+rVV10 in our DFT code (PAW, 480 eV, dipole correction) relaxed up to 6 Å on each side of the interface, and the same atoms of each slab alone, for up to three pairs of endings. The values are those of the pair with the highest work of separation less the cost of its two cuts, which is the potential's less what the bare slabs gain in DFT. Band edges are those of the unstrained bulk crystals in HSE06, plus any spin–orbit shift from r²SCAN in VASP, lined up by the atoms' potentials in each slab's middle, and followed to the interface along any field there.", "check_against_measurements": {"summary": "The barriers were compared with published measurements on 249 pairs, whatever face was measured and with a pair's two barriers related by its measured gap, and were 0.45 eV off for electrons and 0.53 for holes (root mean square), with the largest misses on wide gaps. Their differences between two substrates under one metal beat predicting none, though for electrons only narrowly without the gaps of over 5 eV, but those between two metals on one substrate didn't: they were 0.44 eV off against 0.38, though 70% of those measured at 0.2 eV or more had the right sign. The works were compared with those of 62 pairs, mostly from liquid drops on ceramics or glass and then raised by 28% (the median by which the solid metals' calculated surface energies exceed their liquids' measured surface tensions), and were 0.76 J/m² too high on average, most of all on nitrides, SiC and diamond, and their differences were worse than predicting none (1.04 against 0.54 J/m²). The dipole is unchecked. Where two metals' barriers were calculated to differ by 0.65 eV or more, the measured difference was typically a third of that, so a ranking of metals is the calculation's, and may not hold in real contacts. The 25 electron barriers that were calculated at 0.6 eV or less, with 1.5 eV or more for holes, were 0.5 eV too low on average. About a fifth of the library was added after this comparison: most of its magnets, ordered alloys and semimetals, every crystal of over 24 atoms, and those with Pr, Nd or a noble gas. Eleven electron barriers with those metals, seven of them Cr's, were then 0.77 eV off, or 0.43 without Cr on BN, which was 2.2 eV too low. Three more were stopped unfinished.", "properties": {"electron barrier": {"bar": "missed, with an error in a change of substrate of 0.63 eV, against a bar of 0.40 and 1.31 for predicting no change", "least_change_taken_as_resolved": "0.65 eV"}, "hole barrier": {"bar": "missed, with an error in a change of substrate of 0.80 eV, against a bar of 0.40 and 1.71 for predicting no change", "least_change_taken_as_resolved": "0.8 eV"}}, "failed": {"a barrier's change between two metals on one substrate": "an error of 0.44 eV, against a bar of 0.40 and 0.38 for predicting no change", "work of separation": "an error in a change of 1.04 J/m², against a bar of 0.45 and 0.54 for predicting no change"}}, "known_limit": "Against measurements of liquid metals on crystals with a gap, this method's works of separation did worse than predicting no change. They are those of ideal, clean faces, and can be many times the measured ones, above all on diamond, SiC and nitrides. Our DFT code often warns that a k-mesh, which is shifted off Γ, lacks the crystal's symmetry. For 107 bulk crystals with that warning, the HSE06 gaps were within 0.1 eV of VASP's. Its effect on the slabs is untested.", "warnings": ["Nothing tests how far the two crystals would react in time, or whether this interface could be grown. Other faces, endings or oxygen contents can give very different values."], "caution": "Some of these results are doubtful; see the notes after them.", "substrate": {"formula": "Sr4P2O", "space_group": "I4/mmm", "lattice_lengths_A": [4.796, 4.796, 15.947], "face": "(001)", "cells_in_the_ending": 1, "outer_planes_before_relaxing": "Sr, P at 0.6 Å, Sr₂O at 2.8 Å", "on_the_relaxed_bare_face": "each element's outermost atom lies at a depth of 0.0 Å for Sr, 0.6 Å for P and 2.6 Å for O", "hse06_gap_eV": 1.91, "r2scan_rvv10_gap_without_spin_orbit_coupling_eV": 1.52, "spin_orbit_coupling_included": true, "bare_ionisation_energy_eV": 3.77, "bare_electron_affinity_eV": 1.86}, "film": {"formula": "TiGa3", "space_group": "I4/mmm", "lattice_lengths_A": [3.751, 3.751, 8.709], "face": "(101)", "cells_in_the_ending": 1, "outer_planes_before_relaxing": "Ga, Ga at 0.9 Å, Ti at 1.7 Å, Ga at 2.6 Å", "on_the_relaxed_bare_face": "each element's outermost atom lies at a depth of 0.0 Å for Ga and 1.5 Å for Ti", "note": "The lattice lengths are the unstrained crystal's, and the bare levels the strained film's.", "bare_work_function_eV": 4.49}, "fit": "5 cells of TiGa₃(101) on 4 of Sr₄P₂O(001), with [10-1] along [010], in 92.0 Å² and 164 atoms; the film is strained by +2.3% and +1.2% in the plane and −0.9% along its normal", "values": {"electron_barrier_eV": 0.46, "hole_barrier_eV": 1.44, "work_of_separation_J_per_m2": 1.23, "shortest_distance_across_A": 2.31, "interface_dipole_eV": 2.17}, "standard_errors": {}, "definitions": {"electron_barrier_eV": "The substrate's conduction edge less the Fermi level.", "hole_barrier_eV": "The Fermi level less the substrate's valence edge.", "work_of_separation_J_per_m2": "The energy to part the interface into two relaxed slabs, with the film still strained.", "shortest_distance_across_A": "The shortest distance between an atom of the substrate and one of the film.", "interface_dipole_eV": "How far joining raises the film's levels against the substrate's, from where a common vacuum level puts them."}, "search": ["the learned potential PET-MAD, with D3's dispersion, relaxed 32 placings of 2 pairs of endings, and has a work of separation of 1.32 J/m² for this one", "Sr₄P₂O ends, before relaxing and in one cell of its face, in Sr, P at 0.6 Å, Sr₂O at 2.8 Å", "TiGa₃ ends, before relaxing and in one cell of its face, in Ga, Ga at 0.9 Å, Ti at 1.7 Å, Ga at 2.6 Å"], "other_endings": ["in the same DFT with TiGa₃ ending in Ga, Ti at 0.9 Å, Ga at 1.7 Å, Ga at 2.6 Å, which ranks 0.08 J/m² behind: electron barrier 0.30 eV, hole barrier 1.61 eV, dipole +2.28 eV and work of separation 1.13 J/m², with a bare work function of 4.44 eV for TiGa₃ and Ga–P nearest across (its joined cell's furthest atom, of Sr, moved 0.56 Å)"], "bonding": "shortest distance across 2.31 Å (Ga–P, the film's atom first); contacts within 1.17 times their covalent radii and 0.7 Å of both atoms' shortest: Ga–P 4.3 per nm² at 2.31–2.47 Å, Ga–Sr 9.8 per nm² at 3.08–3.60 Å, Ti–Sr 3.3 per nm² at 3.73–3.76 Å", "structure": {"cell_A": [[-9.592, 0.0, 0.0], [-4.796, -9.592, 0.0], [0.0, 0.0, 50.4]], "symbols": "Sr P Sr Sr O P Sr Sr P Sr Sr O P Sr Sr P Sr Sr O P Sr Sr P Sr Sr O P Sr Sr P Sr Sr O P Sr Sr P Sr Sr O P Sr Sr P Sr Sr O P Sr Sr P Sr Sr O P Sr Sr P Sr Sr O P Sr Sr P Sr Sr O P Sr Sr P Sr Sr O P Sr Sr P Sr Sr O P Sr Ga Ti Ga Ga Ga Ti Ga Ga Ga Ti Ga Ga Ga Ti Ga Ga Ga Ti Ga Ga Ga Ti Ga Ga Ga Ti Ga Ga Ga Ti Ga Ga Ga Ti Ga Ga Ga Ti Ga Ga Ga Ti Ga Ga Ga Ti Ga Ga Ga Ti Ga Ga Ga Ti Ga Ga Ga Ti Ga Ga Ga Ti Ga Ga Ga Ti Ga Ga Ga Ti Ga Ga Ga Ti Ga Ga Ga Ti Ga Ga", "substrate_atoms": 84, "positions_from_the_learned_potential_A": [[-9.59, -4.79, 7.14], [-7.2, -2.4, 7.71], [-7.2, -4.8, 9.85], [-9.6, -2.4, 9.85], [-9.59, -4.8, 9.73], [-7.19, -2.4, 12.06], [-9.59, -4.8, 12.7], [-7.19, -2.4, 15.09], [-4.8, -0.0, 15.72], [-9.59, -2.4, 17.88], [-7.19, -4.8, 17.88], [-7.19, -2.4, 17.88], [-9.59, -4.8, 20.03], [-7.19, -2.4, 20.67], [-9.59, -4.8, 23.06], [-7.19, -2.4, 23.7], [-7.2, -4.8, 25.84], [-9.59, -2.37, 25.87], [-9.6, -4.8, 25.97], [-7.16, -2.45, 27.99], [-4.84, -0.18, 28.88], [-4.79, -4.79, 7.14], [-2.4, -2.4, 7.71], [-2.4, -4.8, 9.85], [-4.8, -2.4, 9.85], [-4.8, -4.8, 9.73], [-2.4, -2.4, 12.06], [-4.8, -4.8, 12.7], [-2.4, -2.4, 15.09], [-0.0, -0.0, 15.72], [-4.8, -2.4, 17.88], [-11.99, -4.8, 17.88], [-2.4, -2.4, 17.88], [-4.8, -4.8, 20.03], [-2.4, -2.4, 20.67], [-4.8, -4.8, 23.06], [-2.4, -2.4, 23.7], [-11.99, -4.8, 25.85], [-4.79, -2.39, 25.8], [-4.79, -4.8, 25.88], [-2.43, -2.24, 27.83], [-4.86, -9.4, 28.89], [-9.59, -9.58, 7.14], [-7.2, -7.2, 7.71], [-2.4, -0.0, 9.85], [-9.6, -7.19, 9.85], [-4.8, -0.0, 9.73], [-7.19, -7.19, 12.06], [-9.59, -9.59, 12.7], [-7.19, -7.19, 15.09], [-4.8, -4.8, 15.72], [-9.59, -7.19, 17.88], [-7.19, -9.59, 17.88], [-7.19, -7.19, 17.88], [-9.59, -9.59, 20.03], [-7.19, -7.19, 20.67], [-9.59, -9.59, 23.06], [-7.19, -7.19, 23.7], [-7.19, -9.54, 25.82], [-9.59, -7.21, 25.87], [-4.79, -0.0, 25.67], [-7.16, -7.14, 27.99], [-4.91, -4.78, 28.67], [-4.79, -9.58, 7.14], [-12.0, -7.2, 7.71], [-7.2, -0.0, 9.85], [-4.8, -7.19, 9.85], [-0.0, -0.0, 9.73], [-11.99, -7.19, 12.06], [-14.39, -9.59, 12.7], [-11.99, -7.19, 15.09], [-9.59, -4.8, 15.72], [-4.8, -7.19, 17.88], [-11.99, -9.59, 17.88], [-11.99, -7.19, 17.88], [-14.39, -9.59, 20.03], [-11.99, -7.19, 20.67], [-14.39, -9.59, 23.06], [-11.99, -7.19, 23.7], [-7.19, -0.05, 25.83], [-4.78, -7.2, 25.81], [-4.79, -9.59, 25.66], [-12.02, -7.35, 27.83], [-9.56, -4.8, 28.71], [-7.98, -0.96, 43.26], [-1.35, -0.95, 42.49], [-8.98, -2.88, 41.86], [-2.02, -2.87, 40.79], [-9.6, -0.95, 40.04], [-7.6, -2.87, 39.14], [-10.35, -2.87, 38.3], [-8.33, -0.96, 37.45], [-1.51, -0.95, 36.61], [-9.07, -2.87, 35.79], [-2.24, -2.84, 34.87], [-9.83, -0.98, 34.07], [-7.75, -2.88, 33.27], [-10.48, -2.96, 32.34], [-8.58, -0.98, 31.65], [-1.98, -2.35, 30.1], [-7.98, -8.63, 43.26], [-10.94, -8.63, 42.49], [-4.19, -0.96, 41.86], [-6.81, -0.95, 40.79], [-9.6, -8.63, 40.04], [-2.81, -0.96, 39.14], [-5.56, -0.95, 38.3], [-8.33, -8.63, 37.45], [-11.1, -8.62, 36.61], [-4.29, -0.96, 35.75], [-7.07, -0.92, 34.89], [-9.83, -8.6, 34.07], [-2.97, -1.03, 33.04], [-5.82, -0.87, 32.37], [-8.58, -8.59, 31.65], [-11.57, -7.25, 30.11], [-12.78, -6.71, 43.26], [-6.14, -6.71, 42.49], [-13.78, -8.63, 41.86], [-6.81, -8.63, 40.79], [-4.8, -6.71, 40.04], [-12.4, -8.63, 39.14], [-5.56, -8.62, 38.3], [-3.53, -6.71, 37.45], [-6.31, -6.71, 36.61], [-13.89, -8.62, 35.75], [-7.06, -8.65, 34.89], [-4.96, -6.74, 33.97], [-12.56, -8.55, 33.04], [-5.82, -8.71, 32.37], [-4.3, -6.85, 31.27], [-6.95, -6.95, 30.43], [-7.98, -4.79, 43.26], [-10.94, -4.79, 42.49], [-8.98, -6.71, 41.86], [-11.61, -6.71, 40.79], [-9.6, -4.79, 40.04], [-7.6, -6.71, 39.14], [-10.35, -6.71, 38.3], [-8.33, -4.79, 37.45], [-11.1, -4.79, 36.61], [-9.08, -6.71, 35.79], [-11.83, -6.74, 34.87], [-9.72, -4.79, 34.09], [-7.75, -6.69, 33.28], [-10.48, -6.63, 32.35], [-8.38, -4.79, 31.57], [-2.57, -4.8, 30.89], [-3.19, -2.87, 43.26], [-6.14, -2.87, 42.49], [-4.19, -4.79, 41.86], [-6.81, -4.79, 40.79], [-4.8, -2.87, 40.04], [-2.81, -4.79, 39.14], [-5.56, -4.79, 38.3], [-3.53, -2.87, 37.45], [-6.31, -2.87, 36.61], [-4.29, -4.79, 35.73], [-7.0, -4.79, 34.92], [-4.97, -2.84, 33.97], [-3.01, -4.79, 33.33], [-5.8, -4.79, 32.31], [-4.28, -2.73, 31.28], [-6.94, -2.61, 30.43]], "relaxed_positions_A": [[-9.59, -4.79, 7.14], [-7.2, -2.4, 7.71], [-7.2, -4.8, 9.85], [-9.6, -2.4, 9.85], [-9.59, -4.8, 9.73], [-7.19, -2.4, 12.06], [-9.59, -4.8, 12.7], [-7.19, -2.4, 15.09], [-4.8, 0.0, 15.72], [-9.59, -2.4, 17.88], [-7.19, -4.8, 17.88], [-7.19, -2.4, 17.88], [-9.59, -4.8, 20.03], [-7.19, -2.4, 20.67], [-9.59, -4.8, 23.06], [-7.19, -2.4, 23.7], [-7.2, -4.79, 25.81], [-9.58, -2.38, 25.84], [-9.6, -4.79, 25.83], [-7.15, -2.45, 28.0], [-4.79, -0.12, 28.89], [-4.79, -4.79, 7.14], [-2.4, -2.4, 7.71], [-2.4, -4.8, 9.85], [-4.8, -2.4, 9.85], [-4.8, -4.8, 9.73], [-2.4, -2.4, 12.06], [-4.8, -4.8, 12.7], [-2.4, -2.4, 15.09], [0.0, 0.0, 15.72], [-4.8, -2.4, 17.88], [-11.99, -4.8, 17.88], [-2.4, -2.4, 17.88], [-4.8, -4.8, 20.03], [-2.4, -2.4, 20.67], [-4.8, -4.8, 23.06], [-2.4, -2.4, 23.7], [-11.98, -4.79, 25.84], [-4.78, -2.39, 25.79], [-4.79, -4.79, 25.81], [-2.4, -2.23, 27.84], [-4.78, -9.44, 28.88], [-9.59, -9.58, 7.14], [-7.2, -7.2, 7.71], [-2.4, -0.0, 9.85], [-9.6, -7.19, 9.85], [-4.8, -0.0, 9.73], [-7.19, -7.19, 12.06], [-9.59, -9.59, 12.7], [-7.19, -7.19, 15.09], [-4.8, -4.8, 15.72], [-9.59, -7.19, 17.88], [-7.19, -9.59, 17.88], [-7.19, -7.19, 17.88], [-9.59, -9.59, 20.03], [-7.19, -7.19, 20.67], [-9.59, -9.59, 23.06], [-7.19, -7.19, 23.7], [-7.18, -9.55, 25.8], [-9.58, -7.21, 25.84], [-4.78, -0.0, 25.62], [-7.15, -7.13, 28.0], [-4.92, -4.8, 28.66], [-4.79, -9.58, 7.14], [-12.0, -7.2, 7.71], [-7.2, -0.0, 9.85], [-4.8, -7.19, 9.85], [-0.0, -0.0, 9.73], [-11.99, -7.19, 12.06], [-14.39, -9.59, 12.7], [-11.99, -7.19, 15.09], [-9.59, -4.8, 15.72], [-4.8, -7.19, 17.88], [-11.99, -9.59, 17.88], [-11.99, -7.19, 17.88], [-14.39, -9.59, 20.03], [-11.99, -7.19, 20.67], [-14.39, -9.59, 23.06], [-11.99, -7.19, 23.7], [-7.18, -0.04, 25.8], [-4.79, -7.2, 25.78], [-4.79, -9.59, 25.61], [-11.99, -7.36, 27.82], [-9.56, -4.79, 28.76], [-8.01, -0.97, 43.29], [-1.37, -0.97, 42.51], [-9.01, -2.89, 41.89], [-2.04, -2.89, 40.81], [-9.63, -0.97, 40.07], [-7.63, -2.89, 39.17], [-10.38, -2.88, 38.33], [-8.35, -0.97, 37.48], [-1.54, -0.96, 36.63], [-9.1, -2.89, 35.8], [-2.28, -2.86, 34.89], [-9.86, -0.99, 34.11], [-7.77, -2.88, 33.26], [-10.51, -2.93, 32.38], [-8.59, -0.96, 31.69], [-1.96, -2.39, 30.11], [-8.01, -8.64, 43.29], [-10.96, -8.64, 42.51], [-4.22, -0.97, 41.89], [-6.84, -0.97, 40.81], [-9.63, -8.64, 40.07], [-2.83, -0.97, 39.17], [-5.58, -0.96, 38.33], [-8.35, -8.64, 37.48], [-11.13, -8.64, 36.63], [-4.31, -0.97, 35.76], [-7.09, -0.94, 34.93], [-9.87, -8.6, 34.11], [-2.97, -1.03, 33.07], [-5.83, -0.86, 32.39], [-8.59, -8.62, 31.69], [-11.59, -7.15, 30.09], [-12.8, -6.72, 43.29], [-6.17, -6.72, 42.51], [-13.81, -8.64, 41.89], [-6.84, -8.64, 40.81], [-4.83, -6.72, 40.07], [-12.43, -8.64, 39.17], [-5.58, -8.64, 38.33], [-3.56, -6.72, 37.48], [-6.33, -6.72, 36.63], [-13.91, -8.63, 35.76], [-7.1, -8.66, 34.92], [-5.02, -6.74, 34.0], [-12.57, -8.56, 33.08], [-5.84, -8.74, 32.4], [-4.29, -6.89, 31.33], [-6.9, -7.0, 30.45], [-8.01, -4.81, 43.29], [-10.96, -4.81, 42.51], [-9.01, -6.73, 41.89], [-11.64, -6.72, 40.81], [-9.63, -4.8, 40.07], [-7.63, -6.72, 39.17], [-10.38, -6.72, 38.33], [-8.35, -4.81, 37.48], [-11.13, -4.8, 36.63], [-9.1, -6.71, 35.8], [-11.87, -6.73, 34.89], [-9.8, -4.8, 34.11], [-7.77, -6.71, 33.26], [-10.5, -6.65, 32.35], [-8.42, -4.79, 31.62], [-2.67, -4.78, 30.88], [-3.21, -2.89, 43.29], [-6.17, -2.89, 42.51], [-4.22, -4.81, 41.89], [-6.84, -4.8, 40.81], [-4.83, -2.89, 40.07], [-2.83, -4.81, 39.17], [-5.58, -4.8, 38.33], [-3.56, -2.89, 37.48], [-6.33, -2.88, 36.63], [-4.32, -4.8, 35.73], [-7.04, -4.8, 34.96], [-5.02, -2.85, 34.01], [-3.03, -4.8, 33.31], [-5.81, -4.79, 32.31], [-4.28, -2.7, 31.34], [-6.91, -2.59, 30.45]], "largest_force_eV_per_A": 0.046}, "notes_on_the_results": {"warnings": ["The joined cell has rearranged, moving an atom of Ga in TiGa₃ by 1.6 Å, and another search could end elsewhere."]}, "run_times": ["structure search with the learned potential PET-MAD and D3 (164 atoms): 251 s on 16 vCPUs (Intel Xeon).", "r²SCAN+rVV10 potentials and edges of a bulk crystal in our DFT code (7 atoms): 6 s on 16 vCPUs (AMD EPYC).", "HSE06 band edges of a bulk crystal in our DFT code (7 atoms): 9 s on 16 vCPUs (AMD EPYC).", "r²SCAN+rVV10 relaxation of a slab in our DFT code, 5 runs (80 to 164 atoms): 84 to 749 s each on 16 vCPUs (Intel Xeon).", "r²SCAN+rVV10 single point of a slab in our DFT code, 2 runs (164 atoms): 369 to 562 s each on 60 vCPUs (Intel Xeon).", "r²SCAN+rVV10 single point of a slab in our DFT code, 3 runs (80 to 84 atoms): 136 to 380 s each on 16 vCPUs (Intel Xeon)."]}